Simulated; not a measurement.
{"material": "Im-3m Li(100) on R-3c FeBO₃(10-14)", "family": "metals on semiconductors and insulators", "design": {"substrate": "FeBO3", "film": "Li", "fit": 1}, "method": "One abrupt interface between two stoichiometric slabs in vacuum, at 0 K, with the film strained to the substrate. Indices are on the axes of each space group's standard setting. Each crystal was relaxed beforehand in r²SCAN+rVV10 in VASP. The learned potential PET-MAD ranked its faces and endings, and with D3 chose the arrangement, and but for magnetic metals and some other magnets set the film's thinning and inner displacements and each slab's far face, which DFT holds as they are. r²SCAN+rVV10 in our DFT code (PAW, 480 eV, dipole correction) relaxed up to 6 Å on each side of the interface, and the same atoms of each slab alone, for up to three pairs of endings. The values are those of the pair with the highest work of separation less the cost of its two cuts, which is the potential's less what the bare slabs gain in DFT. Band edges are those of the unstrained bulk crystals in HSE06, plus any spin–orbit shift from r²SCAN in VASP, lined up by the atoms' potentials in each slab's middle, and followed to the interface along any field there.", "check_against_measurements": {"summary": "The barriers were compared with published measurements on 249 pairs, whatever face was measured and with a pair's two barriers related by its measured gap, and were 0.45 eV off for electrons and 0.53 for holes (root mean square), with the largest misses on wide gaps. Their differences between two substrates under one metal beat predicting none, though for electrons only narrowly without the gaps of over 5 eV, but those between two metals on one substrate didn't: they were 0.44 eV off against 0.38, though 70% of those measured at 0.2 eV or more had the right sign. The works were compared with those of 62 pairs, mostly from liquid drops on ceramics or glass and then raised by 28% (the median by which the solid metals' calculated surface energies exceed their liquids' measured surface tensions), and were 0.76 J/m² too high on average, most of all on nitrides, SiC and diamond, and their differences were worse than predicting none (1.04 against 0.54 J/m²). The dipole is unchecked. Where two metals' barriers were calculated to differ by 0.65 eV or more, the measured difference was typically a third of that, so a ranking of metals is the calculation's, and may not hold in real contacts. The 25 electron barriers that were calculated at 0.6 eV or less, with 1.5 eV or more for holes, were 0.5 eV too low on average. About a fifth of the library was added after this comparison: most of its magnets, ordered alloys and semimetals, every crystal of over 24 atoms, and those with Pr, Nd or a noble gas. Eleven electron barriers with those metals, seven of them Cr's, were then 0.77 eV off, or 0.43 without Cr on BN, which was 2.2 eV too low. Three more were stopped unfinished.", "properties": {"electron barrier": {"bar": "missed, with an error in a change of substrate of 0.63 eV, against a bar of 0.40 and 1.31 for predicting no change", "least_change_taken_as_resolved": "0.65 eV"}, "hole barrier": {"bar": "missed, with an error in a change of substrate of 0.80 eV, against a bar of 0.40 and 1.71 for predicting no change", "least_change_taken_as_resolved": "0.8 eV"}}, "failed": {"a barrier's change between two metals on one substrate": "an error of 0.44 eV, against a bar of 0.40 and 0.38 for predicting no change", "work of separation": "an error in a change of 1.04 J/m², against a bar of 0.45 and 0.54 for predicting no change"}}, "known_limit": "Against measurements of liquid metals on crystals with a gap, this method's works of separation did worse than predicting no change. They are those of ideal, clean faces, and can be many times the measured ones, above all on diamond, SiC and nitrides. Our DFT code often warns that a k-mesh, which is shifted off Γ, lacks the crystal's symmetry. For 107 bulk crystals with that warning, the HSE06 gaps were within 0.1 eV of VASP's. Its effect on the slabs is untested.", "warnings": ["HSE06 can miss a magnet's gap by over 1 eV. It makes those of iron(III)'s and chromium(III)'s oxides too wide, and those of manganese(II)'s compounds too narrow.", "Nothing tests how far the two crystals would react in time, or whether this interface could be grown. Other faces, endings or oxygen contents can give very different values."], "caution": "Some of these results are doubtful; see the notes after them.", "substrate": {"formula": "FeBO3", "space_group": "R-3c", "lattice_lengths_A": [4.614, 4.614, 14.378], "face": "(10-14)", "cells_in_the_ending": 1, "outer_planes_before_relaxing": "O₂, Fe₂B₂O₂ at 0.8 Å, O₂ at 1.6 Å, O₂ at 2.7 Å", "on_the_relaxed_bare_face": "each element's outermost atom lies at a depth of 0.0 Å for O, 0.7 Å for B and 0.9 Å for Fe", "space_group_note": "The group is that without the spins. The cell was relaxed in a magnetic order of lower symmetry.", "hse06_gap_eV": 3.73, "r2scan_rvv10_gap_without_spin_orbit_coupling_eV": 1.78, "spin_orbit_coupling_included": false, "bare_ionisation_energy_eV": 8.48, "bare_electron_affinity_eV": 4.74}, "film": {"formula": "Li", "space_group": "Im-3m", "lattice_lengths_A": [3.474, 3.474, 3.474], "face": "(100)", "cells_in_the_ending": 1, "outer_planes_before_relaxing": "Li, Li at 1.7 Å", "note": "The lattice lengths are the unstrained crystal's, and the bare levels the strained film's.", "bare_work_function_eV": 3.02}, "fit": "8 cells of Li(100) on 3 of FeBO₃(10-14), with [001] along [20-2-1], in 99.2 Å² and 266 atoms; the film is strained by +3.1% and −0.4% in the plane and −2.1% along its normal", "values": {"electron_barrier_eV": 0.97, "hole_barrier_eV": 2.76, "work_of_separation_J_per_m2": 2.23, "shortest_distance_across_A": 1.72, "interface_dipole_eV": -2.69}, "standard_errors": {"electron_barrier_eV": 0.2, "hole_barrier_eV": 0.2, "interface_dipole_eV": 0.2}, "definitions": {"electron_barrier_eV": "The substrate's conduction edge less the Fermi level.", "hole_barrier_eV": "The Fermi level less the substrate's valence edge.", "work_of_separation_J_per_m2": "The energy to part the interface into two relaxed slabs, with the film still strained.", "shortest_distance_across_A": "The shortest distance between an atom of the substrate and one of the film.", "interface_dipole_eV": "How far joining raises the film's levels against the substrate's, from where a common vacuum level puts them.", "standard_errors": "Rough allowances for tied endings, a field in a slab, charge in r²SCAN's bands or a semimetal's gap on the k-mesh. They aren't statistical, and leave out the method's own error."}, "search": ["the learned potential PET-MAD, with D3's dispersion, relaxed 32 placings, and has a work of separation of 1.96 J/m² for this one", "FeBO₃ ends, before relaxing and in one cell of its face, in O₂, Fe₂B₂O₂ at 0.8 Å, O₂ at 1.6 Å, O₂ at 2.7 Å", "the potential has no spin, and was given Ga in place of Fe"], "other_endings": [], "bonding": "shortest distance across 1.72 Å (Li–O, the film's atom first); contacts within 1.17 times their covalent radii and 0.7 Å of both atoms' shortest: Li–O 18.1 per nm² at 1.72–2.10 Å, Li–B 2.0 per nm² at 2.24–2.25 Å", "magnetism": ["bulk FeBO₃ is antiferromagnetic, with 4.1 µB on Fe, which came lowest from 6 collinear starts in VASP's r²SCAN before it was relaxed, by 56 meV for each magnetic atom; longer and non-collinear orders weren't tried, and the real crystal's may differ", "in our DFT code's spheres, which differ from VASP's, its magnetic atoms nearest the interface have 3.3 to 3.5 µB on Fe, against 3.8 µB on Fe at the bare face; inside the slab they have 3.9 µB on Fe", "FeBO₃'s cells are counted as magnetic ones, and its slab's moments needn't cancel", "with spins started as in the bulk, the joined cell has −0.4 µB, and its parts 0.0"], "moments_of_the_structures_atoms_bohr_magnetons": [-0.13, 0.13, 3.74, -3.74, 0.0, -0.0, -0.01, 0.01, 0.02, -0.02, 0.03, -0.03, 3.88, -3.88, -0.0, 0.0, -0.0, 0.0, 0.0, -0.0, -0.0, 0.0, 3.89, -3.89, 0.0, -0.0, 0.0, -0.0, 0.0, -0.0, -0.0, 0.0, 3.92, -3.92, -0.0, 0.0, 0.0, 0.0, 0.0, -0.0, -0.0, 0.0, 3.9, -3.91, -0.0, -0.0, 0.0, -0.0, 0.0, -0.0, 0.0, 0.0, 3.84, -3.81, 0.0, -0.0, 0.02, -0.01, -0.0, 0.0, -0.0, 0.03, 3.26, -3.4, -0.0, 0.0, -0.0, -0.0, -0.02, -0.01, -0.13, 0.13, 3.74, -3.74, 0.0, -0.0, -0.01, 0.01, 0.02, -0.02, 0.03, -0.03, 3.88, -3.88, -0.0, 0.0, -0.0, 0.0, 0.0, -0.0, -0.0, 0.0, 3.89, -3.89, 0.0, -0.0, 0.0, -0.0, 0.0, -0.0, -0.0, 0.0, 3.92, -3.92, -0.0, 0.0, -0.0, -0.0, 0.0, -0.0, -0.0, 0.0, 3.91, -3.91, 0.0, -0.0, 0.0, 0.0, 0.0, -0.0, -0.0, 0.0, 3.87, -3.84, 0.0, 0.0, 0.01, -0.01, -0.01, -0.01, 0.0, 0.0, 3.27, -3.27, 0.0, 0.0, 0.02, -0.02, -0.03, -0.01, -0.13, 0.13, 3.74, -3.74, 0.0, -0.0, -0.01, 0.01, 0.02, -0.02, 0.03, -0.03, 3.88, -3.88, -0.0, 0.0, -0.0, 0.0, 0.0, -0.0, -0.0, 0.0, 3.89, -3.89, 0.0, -0.0, 0.0, -0.0, 0.0, -0.0, -0.0, 0.0, 3.92, -3.92, -0.0, 0.0, 0.0, 0.0, 0.0, -0.0, -0.0, 0.0, 3.91, -3.91, 0.0, -0.0, 0.0, -0.0, 0.01, -0.01, 0.0, 0.0, 3.83, -3.86, 0.0, -0.0, 0.01, -0.01, 0.0, -0.02, -0.01, -0.0, 3.47, -3.5, -0.0, 0.0, -0.01, -0.03, -0.02, 0.04, 0.0, 0.01, 0.0, 0.01, -0.0, 0.0, -0.0, -0.0, -0.0, 0.0, 0.0, -0.0, 0.01, -0.0, 0.0, 0.01, 0.0, 0.01, -0.0, -0.0, 0.0, -0.0, -0.01, 0.0, -0.0, 0.0, 0.0, -0.0, 0.0, -0.01, -0.0, -0.01, -0.0, 0.0, -0.01, 0.0, 0.01, -0.0, 0.0, 0.0, -0.01, -0.0, 0.0, -0.01, -0.0, -0.01, 0.0, 0.0, 0.0, -0.0, 0.01, 0.0, 0.0, 0.0, -0.0, -0.0], "structure": {"cell_A": [[0.0, 7.166, 0.0], [-13.842, 0.0, 0.0], [0.0, 0.0, 43.2]], "symbols": "O O Fe Fe B B O O O O O O Fe Fe B B O O O O O O Fe Fe B B O O O O O O Fe Fe B B O O O O O O Fe Fe B B O O O O O O Fe Fe B B O O O O O O Fe Fe B B O O O O O O Fe Fe B B O O O O O O Fe Fe B B O O O O O O Fe Fe B B O O O O O O Fe Fe B B O O O O O O Fe Fe B B O O O O O O Fe Fe B B O O O O O O Fe Fe B B O O O O O O Fe Fe B B O O O O O O Fe Fe B B O O O O O O Fe Fe B B O O O O O O Fe Fe B B O O O O O O Fe Fe B B O O O O O O Fe Fe B B O O O O O O Fe Fe B B O O O O Li Li Li Li Li Li Li Li Li Li Li Li Li Li Li Li Li Li Li Li Li Li Li Li Li Li Li Li Li Li Li Li Li Li Li Li Li Li Li Li Li Li Li Li Li Li Li Li Li Li Li Li Li Li Li Li", "substrate_atoms": 210, "positions_from_the_learned_potential_A": [[-7.73, 4.49, 7.08], [-6.11, 0.9, 7.08], [-9.32, 0.07, 7.97], [-9.14, 3.65, 7.97], [-6.84, 1.81, 7.75], [-7.0, 5.39, 7.75], [-8.24, 1.83, 7.73], [-5.6, 5.41, 7.73], [-6.18, 2.76, 8.59], [-7.66, 6.35, 8.59], [-5.32, 0.35, 9.76], [-8.52, 3.93, 9.76], [-6.9, 3.04, 10.46], [-6.95, 6.63, 10.46], [-9.23, 4.84, 10.51], [-9.23, 1.26, 10.51], [-5.99, 4.85, 10.46], [-7.85, 1.27, 10.46], [-8.54, 5.75, 11.28], [-5.31, 2.17, 11.28], [-7.61, 3.35, 12.31], [-6.23, 6.94, 12.31], [-9.23, 6.03, 13.11], [-9.23, 2.45, 13.11], [-6.92, 0.66, 13.11], [-6.92, 4.24, 13.11], [-8.3, 0.66, 13.11], [-5.54, 4.24, 13.11], [-6.23, 1.55, 13.91], [-7.61, 5.13, 13.91], [-5.3, 6.32, 14.98], [-8.54, 2.74, 14.98], [-6.92, 1.84, 15.78], [-6.92, 5.42, 15.78], [-9.23, 3.63, 15.78], [-9.23, 0.05, 15.78], [-5.99, 3.63, 15.78], [-7.85, 0.05, 15.78], [-8.54, 4.52, 16.58], [-5.3, 0.93, 16.58], [-7.61, 2.13, 17.65], [-6.23, 5.71, 17.65], [-9.23, 4.81, 18.45], [-9.23, 1.23, 18.45], [-6.92, 6.6, 18.45], [-6.92, 3.02, 18.45], [-8.3, 6.6, 18.45], [-5.54, 3.02, 18.45], [-6.23, 0.32, 19.25], [-7.61, 3.9, 19.25], [-5.3, 5.09, 20.3], [-8.54, 1.51, 20.32], [-6.92, 0.69, 21.06], [-6.93, 4.25, 21.05], [-9.23, 2.43, 21.07], [-9.22, 6.01, 21.04], [-5.99, 2.44, 21.17], [-7.86, 6.03, 21.14], [-8.53, 3.37, 21.79], [-5.32, 6.9, 21.82], [-7.62, 1.0, 23.01], [-6.35, 4.58, 22.97], [-9.11, 3.72, 23.61], [-9.24, 0.04, 23.53], [-6.78, 5.54, 23.87], [-6.85, 1.4, 24.11], [-8.13, 5.77, 24.08], [-5.48, 1.57, 23.96], [-5.89, 6.22, 24.67], [-7.4, 1.56, 25.34], [-3.12, 4.49, 7.08], [-1.5, 0.9, 7.08], [-4.7, 0.07, 7.97], [-4.53, 3.65, 7.97], [-2.23, 1.81, 7.75], [-2.39, 5.39, 7.75], [-3.63, 1.83, 7.73], [-0.98, 5.41, 7.73], [-1.57, 2.76, 8.59], [-3.05, 6.35, 8.59], [-0.71, 0.35, 9.76], [-3.91, 3.93, 9.76], [-2.28, 3.04, 10.46], [-2.33, 6.63, 10.46], [-4.62, 4.84, 10.51], [-4.61, 1.26, 10.51], [-1.38, 4.85, 10.46], [-3.24, 1.27, 10.46], [-3.92, 5.75, 11.28], [-0.69, 2.17, 11.28], [-3.0, 3.35, 12.31], [-1.62, 6.94, 12.31], [-4.61, 6.03, 13.11], [-4.61, 2.45, 13.11], [-2.31, 0.66, 13.11], [-2.31, 4.24, 13.11], [-3.69, 0.66, 13.11], [-0.93, 4.24, 13.11], [-1.62, 1.55, 13.91], [-3.0, 5.13, 13.91], [-0.69, 6.32, 14.98], [-3.92, 2.74, 14.98], [-2.31, 1.84, 15.78], [-2.31, 5.42, 15.78], [-4.61, 3.63, 15.78], [-4.61, 0.05, 15.78], [-1.38, 3.63, 15.78], [-3.24, 0.05, 15.78], [-3.92, 4.52, 16.58], [-0.69, 0.93, 16.58], [-3.0, 2.13, 17.65], [-1.62, 5.71, 17.65], [-4.61, 4.81, 18.45], [-4.61, 1.23, 18.45], [-2.31, 6.6, 18.45], [-2.31, 3.02, 18.45], [-3.69, 6.6, 18.45], [-0.93, 3.02, 18.45], [-1.62, 0.32, 19.25], [-3.0, 3.9, 19.25], [-0.7, 5.07, 20.32], [-3.93, 1.53, 20.34], [-2.31, 0.67, 21.04], [-2.32, 4.21, 21.05], [-4.62, 2.45, 21.1], [-4.61, 6.0, 21.05], [-1.37, 2.42, 21.14], [-3.23, 6.0, 21.14], [-3.92, 3.38, 21.86], [-0.72, 6.88, 21.84], [-2.92, 0.97, 22.97], [-1.6, 4.4, 23.09], [-4.64, 3.73, 23.65], [-4.52, 0.03, 23.49], [-2.12, 5.45, 23.84], [-2.24, 1.36, 24.1], [-3.48, 5.65, 23.9], [-0.87, 1.72, 24.03], [-1.3, 6.27, 24.56], [-2.83, 1.35, 25.33], [-12.34, 4.49, 7.08], [-10.73, 0.9, 7.08], [-0.09, 0.07, 7.97], [-13.76, 3.65, 7.97], [-11.46, 1.81, 7.75], [-11.61, 5.39, 7.75], [-12.86, 1.83, 7.73], [-10.21, 5.41, 7.73], [-10.8, 2.76, 8.59], [-12.27, 6.35, 8.59], [-9.93, 0.35, 9.76], [-13.14, 3.93, 9.76], [-11.51, 3.04, 10.46], [-11.56, 6.63, 10.46], [-0.0, 4.84, 10.51], [-13.84, 1.26, 10.51], [-10.61, 4.85, 10.46], [-12.46, 1.27, 10.46], [-13.15, 5.75, 11.28], [-9.92, 2.17, 11.28], [-12.22, 3.35, 12.31], [-10.85, 6.94, 12.31], [-13.84, 6.03, 13.11], [-13.84, 2.45, 13.11], [-11.53, 0.66, 13.11], [-11.53, 4.24, 13.11], [-12.91, 0.66, 13.11], [-10.16, 4.24, 13.11], [-10.85, 1.55, 13.91], [-12.22, 5.13, 13.91], [-9.92, 6.32, 14.98], [-13.15, 2.74, 14.98], [-11.53, 1.84, 15.78], [-11.53, 5.42, 15.78], [-13.84, 3.63, 15.78], [-13.84, 0.05, 15.78], [-10.61, 3.63, 15.78], [-12.46, 0.05, 15.78], [-13.15, 4.52, 16.58], [-9.92, 0.93, 16.58], [-12.22, 2.13, 17.65], [-10.85, 5.71, 17.65], [-13.84, 4.81, 18.45], [-13.84, 1.23, 18.45], [-11.53, 6.6, 18.45], [-11.53, 3.02, 18.45], [-12.91, 6.6, 18.45], [-10.16, 3.02, 18.45], [-10.85, 0.32, 19.25], [-12.22, 3.9, 19.25], [-9.91, 5.12, 20.28], [-13.16, 1.5, 20.32], [-11.54, 0.64, 21.02], [-11.51, 4.22, 21.02], [-0.0, 2.42, 21.07], [-0.01, 5.99, 21.05], [-10.61, 2.39, 21.17], [-12.48, 6.0, 21.12], [-13.12, 3.32, 21.84], [-9.95, 6.91, 21.83], [-12.22, 0.84, 22.98], [-10.85, 4.51, 22.82], [-13.73, 3.58, 23.59], [-13.8, 7.14, 23.53], [-11.41, 5.33, 23.74], [-11.57, 1.7, 23.88], [-12.8, 5.38, 23.96], [-10.25, 1.49, 24.17], [-10.64, 6.06, 24.6], [-12.27, 2.69, 24.51], [-4.91, 5.63, 36.12], [-3.18, 0.25, 34.31], [-4.92, 5.62, 32.69], [-3.19, 0.24, 31.04], [-4.98, 5.73, 28.95], [-3.03, 0.51, 27.01], [-4.49, 5.28, 25.58], [-1.45, 5.63, 36.12], [-13.57, 0.25, 34.31], [-1.46, 5.62, 32.69], [-13.57, 0.24, 31.04], [-1.66, 5.8, 29.32], [-13.44, 0.4, 28.06], [-1.08, 5.65, 26.26], [-11.84, 5.63, 36.12], [-10.11, 0.25, 34.31], [-11.84, 5.62, 32.69], [-10.11, 0.24, 31.04], [-11.83, 5.65, 29.43], [-10.18, 0.28, 27.91], [-11.98, 5.84, 25.92], [-8.38, 5.63, 36.12], [-6.64, 0.25, 34.31], [-8.38, 5.62, 32.69], [-6.65, 0.24, 31.04], [-8.09, 5.61, 29.05], [-6.76, 7.14, 26.17], [-9.2, 5.27, 25.59], [-4.91, 2.05, 36.12], [-3.18, 3.84, 34.31], [-4.92, 2.04, 32.69], [-3.19, 3.83, 31.04], [-5.02, 1.91, 29.12], [-3.12, 3.8, 27.77], [-4.46, 2.18, 25.49], [-1.45, 2.05, 36.12], [-13.57, 3.84, 34.31], [-1.46, 2.04, 32.69], [-13.57, 3.83, 31.04], [-1.55, 1.97, 29.4], [-13.67, 3.94, 28.15], [-1.17, 2.09, 25.96], [-11.84, 2.05, 36.12], [-10.11, 3.84, 34.31], [-11.84, 2.04, 32.69], [-10.11, 3.83, 31.04], [-11.78, 2.09, 29.53], [-10.11, 3.85, 28.06], [-12.08, 2.56, 26.32], [-8.38, 2.05, 36.12], [-6.64, 3.84, 34.31], [-8.38, 2.04, 32.69], [-6.65, 3.83, 31.04], [-8.22, 1.98, 29.29], [-6.94, 2.97, 26.58], [-9.17, 2.14, 25.57]], "relaxed_positions_A": [[-7.73, 4.49, 7.08], [-6.11, 0.9, 7.08], [-9.32, 0.07, 7.97], [-9.14, 3.65, 7.97], [-6.84, 1.81, 7.75], [-7.0, 5.39, 7.75], [-8.24, 1.83, 7.73], [-5.6, 5.41, 7.73], [-6.18, 2.76, 8.59], [-7.66, 6.35, 8.59], [-5.32, 0.35, 9.76], [-8.52, 3.93, 9.76], [-6.9, 3.04, 10.46], [-6.95, 6.63, 10.46], [-9.23, 4.84, 10.51], [-9.23, 1.26, 10.51], [-5.99, 4.85, 10.46], [-7.85, 1.27, 10.46], [-8.54, 5.75, 11.28], [-5.31, 2.17, 11.28], [-7.61, 3.35, 12.31], [-6.23, 6.94, 12.31], [-9.23, 6.03, 13.11], [-9.23, 2.45, 13.11], [-6.92, 0.66, 13.11], [-6.92, 4.24, 13.11], [-8.3, 0.66, 13.11], [-5.54, 4.24, 13.11], [-6.23, 1.55, 13.91], [-7.61, 5.13, 13.91], [-5.3, 6.32, 14.98], [-8.54, 2.74, 14.98], [-6.92, 1.84, 15.78], [-6.92, 5.42, 15.78], [-9.23, 3.63, 15.78], [-9.23, 0.05, 15.78], [-5.99, 3.63, 15.78], [-7.85, 0.05, 15.78], [-8.54, 4.52, 16.58], [-5.3, 0.93, 16.58], [-7.61, 2.13, 17.65], [-6.23, 5.71, 17.65], [-9.23, 4.81, 18.45], [-9.23, 1.23, 18.45], [-6.92, 6.6, 18.45], [-6.92, 3.02, 18.45], [-8.3, 6.6, 18.45], [-5.54, 3.02, 18.45], [-6.23, 0.32, 19.25], [-7.61, 3.9, 19.25], [-5.28, 5.09, 20.33], [-8.53, 1.52, 20.33], [-6.91, 0.67, 21.12], [-6.93, 4.24, 21.09], [-9.21, 2.41, 21.11], [-9.23, 6.01, 21.09], [-5.94, 2.44, 21.19], [-7.86, 6.02, 21.19], [-8.48, 3.3, 21.88], [-5.33, 6.89, 21.88], [-7.51, 0.96, 23.15], [-6.39, 4.58, 23.11], [-9.23, 3.75, 23.6], [-9.23, 0.02, 23.62], [-6.85, 5.39, 24.09], [-6.85, 1.49, 24.23], [-8.2, 5.46, 24.25], [-5.53, 1.87, 24.15], [-6.03, 6.04, 24.97], [-7.45, 1.54, 25.47], [-3.12, 4.49, 7.08], [-1.5, 0.9, 7.08], [-4.7, 0.07, 7.97], [-4.53, 3.65, 7.97], [-2.23, 1.81, 7.75], [-2.39, 5.39, 7.75], [-3.63, 1.83, 7.73], [-0.98, 5.41, 7.73], [-1.57, 2.76, 8.59], [-3.05, 6.35, 8.59], [-0.71, 0.35, 9.76], [-3.91, 3.93, 9.76], [-2.28, 3.04, 10.46], [-2.33, 6.63, 10.46], [-4.62, 4.84, 10.51], [-4.61, 1.26, 10.51], [-1.38, 4.85, 10.46], [-3.24, 1.27, 10.46], [-3.92, 5.75, 11.28], [-0.69, 2.17, 11.28], [-3.0, 3.35, 12.31], [-1.62, 6.94, 12.31], [-4.61, 6.03, 13.11], [-4.61, 2.45, 13.11], [-2.31, 0.66, 13.11], [-2.31, 4.24, 13.11], [-3.69, 0.66, 13.11], [-0.93, 4.24, 13.11], [-1.62, 1.55, 13.91], [-3.0, 5.13, 13.91], [-0.69, 6.32, 14.98], [-3.92, 2.74, 14.98], [-2.31, 1.84, 15.78], [-2.31, 5.42, 15.78], [-4.61, 3.63, 15.78], [-4.61, 0.05, 15.78], [-1.38, 3.63, 15.78], [-3.24, 0.05, 15.78], [-3.92, 4.52, 16.58], [-0.69, 0.93, 16.58], [-3.0, 2.13, 17.65], [-1.62, 5.71, 17.65], [-4.61, 4.81, 18.45], [-4.61, 1.23, 18.45], [-2.31, 6.6, 18.45], [-2.31, 3.02, 18.45], [-3.69, 6.6, 18.45], [-0.93, 3.02, 18.45], [-1.62, 0.32, 19.25], [-3.0, 3.9, 19.25], [-0.68, 5.1, 20.33], [-3.91, 1.49, 20.32], [-2.29, 0.65, 21.12], [-2.27, 4.2, 21.1], [-4.58, 2.4, 21.09], [-4.61, 5.99, 21.11], [-1.34, 2.4, 21.16], [-3.24, 5.98, 21.23], [-3.84, 3.27, 21.87], [-0.71, 6.86, 21.91], [-2.91, 0.92, 23.08], [-1.63, 4.39, 23.12], [-4.74, 3.67, 23.51], [-4.53, -0.04, 23.62], [-2.25, 5.22, 24.0], [-2.24, 1.33, 24.19], [-3.6, 5.13, 24.19], [-0.9, 1.71, 24.16], [-1.55, 6.13, 24.73], [-2.84, 1.38, 25.43], [-12.34, 4.49, 7.08], [-10.73, 0.9, 7.08], [-0.09, 0.07, 7.97], [-13.76, 3.65, 7.97], [-11.46, 1.81, 7.75], [-11.61, 5.39, 7.75], [-12.86, 1.83, 7.73], [-10.21, 5.41, 7.73], [-10.8, 2.76, 8.59], [-12.27, 6.35, 8.59], [-9.93, 0.35, 9.76], [-13.14, 3.93, 9.76], [-11.51, 3.04, 10.46], [-11.56, 6.63, 10.46], [-0.0, 4.84, 10.51], [-13.84, 1.26, 10.51], [-10.61, 4.85, 10.46], [-12.46, 1.27, 10.46], [-13.15, 5.75, 11.28], [-9.92, 2.17, 11.28], [-12.22, 3.35, 12.31], [-10.85, 6.94, 12.31], [-13.84, 6.03, 13.11], [-13.84, 2.45, 13.11], [-11.53, 0.66, 13.11], [-11.53, 4.24, 13.11], [-12.91, 0.66, 13.11], [-10.16, 4.24, 13.11], [-10.85, 1.55, 13.91], [-12.22, 5.13, 13.91], [-9.92, 6.32, 14.98], [-13.15, 2.74, 14.98], [-11.53, 1.84, 15.78], [-11.53, 5.42, 15.78], [-13.84, 3.63, 15.78], [-13.84, 0.05, 15.78], [-10.61, 3.63, 15.78], [-12.46, 0.05, 15.78], [-13.15, 4.52, 16.58], [-9.92, 0.93, 16.58], [-12.22, 2.13, 17.65], [-10.85, 5.71, 17.65], [-13.84, 4.81, 18.45], [-13.84, 1.23, 18.45], [-11.53, 6.6, 18.45], [-11.53, 3.02, 18.45], [-12.91, 6.6, 18.45], [-10.16, 3.02, 18.45], [-10.85, 0.32, 19.25], [-12.22, 3.9, 19.25], [-9.9, 5.11, 20.31], [-13.14, 1.51, 20.32], [-11.54, 0.64, 21.09], [-11.53, 4.22, 21.08], [0.02, 2.41, 21.11], [-0.0, 5.99, 21.11], [-10.57, 2.41, 21.2], [-12.48, 6.0, 21.18], [-13.12, 3.3, 21.88], [-9.94, 6.9, 21.88], [-12.12, 0.87, 23.09], [-10.92, 4.57, 22.97], [-13.77, 3.56, 23.7], [-13.78, 7.13, 23.67], [-11.47, 5.34, 23.93], [-11.53, 1.77, 23.96], [-12.84, 5.39, 24.17], [-10.17, 1.71, 24.19], [-10.68, 6.03, 24.82], [-12.27, 2.67, 24.66], [-4.92, 5.62, 36.27], [-3.19, 0.24, 34.46], [-4.93, 5.61, 32.83], [-3.2, 0.23, 31.18], [-4.97, 5.7, 29.05], [-2.98, 0.43, 27.02], [-4.53, 5.32, 25.69], [-1.46, 5.62, 36.27], [-13.57, 0.24, 34.46], [-1.46, 5.61, 32.83], [-13.58, 0.23, 31.18], [-1.67, 5.78, 29.41], [-13.45, 0.38, 28.16], [-1.03, 5.62, 26.29], [-11.84, 5.62, 36.27], [-10.11, 0.24, 34.46], [-11.85, 5.61, 32.83], [-10.12, 0.23, 31.18], [-11.85, 5.63, 29.55], [-10.21, 0.26, 28.02], [-12.05, 5.88, 26.05], [-8.38, 5.62, 36.27], [-6.65, 0.24, 34.46], [-8.39, 5.61, 32.83], [-6.66, 0.23, 31.18], [-8.1, 5.6, 29.17], [-6.81, 7.14, 26.3], [-9.24, 5.31, 25.74], [-4.92, 2.04, 36.27], [-3.19, 3.83, 34.46], [-4.93, 2.03, 32.83], [-3.2, 3.82, 31.18], [-5.03, 1.9, 29.19], [-3.1, 3.76, 27.82], [-4.48, 2.1, 25.62], [-1.46, 2.04, 36.27], [-13.57, 3.83, 34.46], [-1.46, 2.03, 32.83], [-13.58, 3.82, 31.18], [-1.56, 1.95, 29.51], [-13.69, 3.92, 28.25], [-1.15, 2.06, 26.02], [-11.84, 2.04, 36.27], [-10.11, 3.83, 34.46], [-11.85, 2.03, 32.83], [-10.12, 3.82, 31.18], [-11.79, 2.08, 29.63], [-10.11, 3.84, 28.13], [-12.07, 2.55, 26.43], [-8.38, 2.04, 36.27], [-6.65, 3.83, 34.46], [-8.39, 2.03, 32.83], [-6.66, 3.82, 31.18], [-8.23, 1.96, 29.37], [-6.98, 3.01, 26.6], [-9.2, 2.06, 25.69]], "largest_force_eV_per_A": 1.48}, "notes_on_the_results": {"warnings": ["The Fermi level has reached r²SCAN's own conduction band, whose carriers hold it back, so the barriers are less sure. The edges are read just behind the relaxed atoms.", "The joined cell has rearranged, moving an atom of O in FeBO₃ by 1.6 Å and an atom of Li in Li by 1.5 Å, and another search could end elsewhere.", "Relaxation hadn't settled in the joined cell (1.48 eV/Å)."]}, "run_times": ["structure search with the learned potential PET-MAD and D3 (266 atoms): 1,619 s on 16 vCPUs (AMD EPYC).", "r²SCAN+rVV10 potentials and edges of a bulk crystal in our DFT code (10 atoms): 12 s on 16 vCPUs (AMD EPYC).", "HSE06 band edges of a bulk crystal in our DFT code (10 atoms): 19 s on 16 vCPUs (AMD EPYC).", "r²SCAN+rVV10 relaxation of a slab in our DFT code, 5 runs (56 to 266 atoms): 40 to 5,755 s each on 16 vCPUs (Intel Xeon).", "r²SCAN+rVV10 single point of a slab in our DFT code, 2 runs (210 to 266 atoms): 426 to 982 s each on 60 vCPUs (AMD EPYC, Intel Xeon).", "r²SCAN+rVV10 single point of a slab in our DFT code (56 atoms): 21 s on 16 vCPUs (Intel Xeon)."]}